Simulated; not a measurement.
{"material": "P-1 HfZrO₄(001) [baddeleyite (001)] on P6₃mc CdSe(11-20)", "family": "junctions of semiconductors and insulators", "design": {"substrate": "CdSe", "film": "HfZrO4", "fit": 1}, "method": "One abrupt interface between two stoichiometric slabs in vacuum, at 0 K, with the film strained to the substrate. Indices are on the axes of each space group's standard setting. Each crystal was relaxed beforehand in r²SCAN+rVV10 in VASP. The learned potential PET-MAD ranked its faces and endings, and with D3 chose the arrangement, and but for magnetic metals and some other magnets set the film's thinning and inner displacements and each slab's far face, which DFT holds as they are. r²SCAN+rVV10 in our DFT code (PAW, 480 eV, dipole correction) relaxed up to 6 Å on each side of the interface, and the same atoms of each slab alone, for up to three pairs of endings. The values are those of the pair with the highest work of separation less the cost of its two cuts, which is the potential's less what the bare slabs gain in DFT. Band edges are those of the unstrained bulk crystals in HSE06, plus any spin–orbit shift from r²SCAN in VASP, lined up by the atoms' potentials in each slab's middle, and followed to the interface along any field there.", "check_against_measurements": {"summary": "The valence offsets were compared with published measurements on 103 pairs, whatever face was measured, and the conduction offsets on 40, many of them derived from measured gaps. They were 0.91 and 0.93 eV off (root mean square). Half of the valence offsets were within 0.38 eV, but 19 missed by over 1 eV, and the worst by 3.9 eV. Sorted afterwards, those with a face that is said to be made neutral by a partly filled plane, or with a warning of a field, did no better than predicting no change, and those with a gap of over 6 eV were about 1.2 eV off. The work and the dipole are unchecked. About a fifth of the library was added after this comparison: most of its magnets, ordered alloys and semimetals, every crystal of over 24 atoms, and those with Pr, Nd or a noble gas.", "properties": {"valence offset": {"bar": "missed, with a mean error in a change of 0.92 eV, against a bar of 0.35 and 1.76 for predicting no change", "least_change_taken_as_resolved": "0.95 eV"}, "conduction offset": {"bar": "missed, with a mean error in a change of 0.70 eV, against a bar of 0.35 and 1.42 for predicting no change", "least_change_taken_as_resolved": "0.95 eV"}}}, "warnings": ["HfZrO₄ is a small ordered cell, which stands for a crystal whose mixed atoms are usually disordered. Its gap and band edges may differ from a random one's by a few tenths of an eV.", "Nothing tests how far the two crystals would react in time, or whether this interface could be grown. Other faces, endings or oxygen contents can give very different values."], "caution": "Some of these results are doubtful; see the notes after them.", "substrate": {"formula": "CdSe", "space_group": "P6_3mc", "lattice_lengths_A": [4.328, 4.328, 7.049], "face": "(11-20)", "cells_in_the_ending": 1, "outer_planes_before_relaxing": "Cd₂Se₂, Cd₂Se₂ at 2.2 Å", "on_the_relaxed_bare_face": "each element's outermost atom lies at a depth of 0.0 Å for Se and 0.7 Å for Cd", "hse06_gap_eV": 1.46, "r2scan_rvv10_gap_without_spin_orbit_coupling_eV": 1.08, "spin_orbit_coupling_included": true, "bare_ionisation_energy_eV": 6.15, "bare_electron_affinity_eV": 4.69}, "film": {"formula": "HfZrO4", "space_group": "P-1", "lattice_lengths_A": [5.118, 5.194, 5.295], "face": "(001)", "cells_in_the_ending": 1, "outer_planes_before_relaxing": "O, ZrO at 0.8 Å, HfO at 1.6 Å, O₂ at 2.5 Å (the cut goes through a plane of O₂, and leaves it partly filled, with O)", "on_the_relaxed_bare_face": "each element's outermost atom lies at a depth of 0.0 Å for O, 0.9 Å for Zr and 1.2 Å for Hf", "note": "The lattice lengths are the unstrained crystal's, and the bare levels the strained film's.", "hse06_gap_eV": 5.37, "r2scan_rvv10_gap_without_spin_orbit_coupling_eV": 4.29, "spin_orbit_coupling_included": true, "bare_ionisation_energy_eV": 8.48, "bare_electron_affinity_eV": 3.12}, "fit": "2 cells of HfZrO₄(001) on 1 of CdSe(11-20), with [1-10] along [0001], in 52.8 Å² and 140 atoms; the film is strained by +2.8% and −3.3% in the plane and +0.4% along its normal", "values": {"valence_offset_eV": -2.12, "conduction_offset_eV": 1.79, "work_of_separation_J_per_m2": 0.67, "shortest_distance_across_A": 2.24, "interface_dipole_eV": 0.22, "alignment": "straddling (type I), with the lower conduction edge in CdSe and the higher valence edge in CdSe"}, "standard_errors": {}, "definitions": {"valence_offset_eV": "The film's valence edge less the substrate's.", "conduction_offset_eV": "The film's conduction edge less the substrate's.", "work_of_separation_J_per_m2": "The energy to part the interface into two relaxed slabs, with the film still strained.", "shortest_distance_across_A": "The shortest distance between an atom of the substrate and one of the film.", "interface_dipole_eV": "How far joining raises the film's levels against the substrate's, from where a common vacuum level puts them."}, "search": ["the learned potential PET-MAD, with D3's dispersion, relaxed 32 placings of 2 pairs of endings, and has a work of separation of 0.68 J/m² for this one", "CdSe ends, before relaxing and in one cell of its face, in Cd₂Se₂, Cd₂Se₂ at 2.2 Å", "HfZrO₄ ends, before relaxing and in one cell of its face, in O, ZrO at 0.8 Å, HfO at 1.6 Å, O₂ at 2.5 Å (the cut goes through a plane of O₂, and leaves it partly filled, with O)", "HfZrO₄'s indices are on its ordered cell's axes, and its (001) is the (001) face of its parent baddeleyite"], "other_endings": ["in the same DFT with HfZrO₄ ending in O, HfO at 0.8 Å, ZrO at 1.5 Å, O₂ at 2.5 Å (the cut goes through a plane of O₂, and leaves it partly filled, with O), which ranks 0.52 J/m² behind: valence offset −1.79 eV, conduction offset +2.12 eV, dipole +0.18 eV and work of separation 0.82 J/m², with a bare ionisation energy of 8.12 eV for HfZrO₄ and O–Cd nearest across (its joined cell's furthest atom, of O, moved 0.66 Å)"], "bonding": "shortest distance across 2.24 Å (O–Cd, the film's atom first); contacts within 1.17 times their covalent radii and 0.7 Å of both atoms' shortest: O–Cd 3.8 per nm² at 2.24–2.28 Å, Zr–Se 3.8 per nm² at 2.87–2.90 Å", "structure": {"cell_A": [[7.049, 0.0, 0.0], [0.0, 7.497, 0.0], [0.0, 0.0, 57.6]], "symbols": "Cd Cd Se Se Cd Cd Se Se Cd Cd Se Se Cd Cd Se Se Cd Cd Se Se Cd Cd Se Se Cd Cd Se Se Cd Cd Se Se Cd Cd Se Se Cd Cd Se Se Cd Cd Se Se O O Zr Hf O O O O Hf Zr O O O O Zr Hf O O O O Hf Zr O O O O Zr Hf O O O O Hf Zr O O O O Zr Hf O O O O Hf Zr O O O O Zr Hf O O O O Hf Zr O O O O Zr Hf O O O O Hf Zr O O O O Zr Hf O O O O Hf Zr O O O O Zr Hf O O O O Hf Zr O O", "substrate_atoms": 44, "positions_from_the_learned_potential_A": [[6.67, 4.56, 7.41], [3.14, 2.93, 7.41], [4.26, 5.13, 6.72], [0.74, 2.36, 6.72], [7.03, 1.24, 8.96], [3.5, 6.25, 8.96], [4.35, 1.27, 9.05], [0.82, 6.22, 9.05], [7.02, 4.98, 11.23], [3.49, 2.51, 11.23], [4.36, 5.01, 11.17], [0.84, 2.48, 11.17], [7.05, 1.25, 13.35], [3.52, 6.25, 13.35], [4.39, 1.25, 13.35], [0.87, 6.25, 13.35], [7.05, 5.0, 15.52], [3.52, 2.5, 15.52], [4.39, 5.0, 15.52], [0.87, 2.5, 15.52], [7.05, 1.25, 17.68], [3.52, 6.25, 17.68], [4.39, 1.25, 17.68], [0.87, 6.25, 17.68], [7.05, 5.0, 19.85], [3.52, 2.5, 19.85], [4.39, 5.0, 19.85], [0.87, 2.5, 19.85], [7.05, 1.25, 22.01], [3.52, 6.25, 22.01], [4.39, 1.25, 22.01], [0.87, 6.25, 22.01], [7.03, 5.02, 24.18], [3.51, 2.52, 24.15], [4.38, 5.02, 24.19], [0.87, 2.52, 24.15], [7.03, 1.23, 26.27], [3.49, 6.26, 26.36], [4.4, 1.23, 26.27], [0.86, 6.26, 26.34], [6.92, 4.91, 28.37], [3.42, 2.67, 28.18], [4.33, 5.06, 28.53], [0.84, 2.5, 28.37], [2.44, 6.15, 50.88], [6.09, 5.95, 50.61], [4.18, 6.14, 49.94], [0.8, 6.09, 49.69], [4.12, 4.29, 49.21], [1.09, 4.14, 48.83], [2.67, 6.25, 48.27], [6.73, 6.06, 47.8], [2.88, 4.35, 47.41], [6.62, 4.14, 47.03], [4.68, 4.49, 46.59], [1.42, 3.76, 46.05], [2.78, 5.95, 45.73], [6.57, 5.16, 45.08], [4.63, 5.62, 44.76], [1.36, 5.39, 44.32], [0.91, 7.41, 44.05], [1.64, 3.46, 43.37], [3.17, 5.66, 43.11], [0.38, 5.46, 42.43], [3.46, 3.72, 42.17], [0.18, 3.49, 41.73], [1.76, 0.2, 41.41], [2.03, 3.14, 40.73], [3.36, 5.33, 40.51], [0.11, 4.52, 39.83], [1.69, 1.24, 39.51], [1.94, 4.76, 39.07], [1.5, 6.77, 38.8], [2.23, 2.82, 38.13], [3.75, 5.02, 37.87], [0.96, 4.82, 37.19], [0.52, 6.83, 36.92], [0.77, 2.85, 36.48], [2.35, 7.06, 36.16], [2.62, 2.51, 35.49], [3.96, 4.7, 35.21], [0.7, 3.9, 34.59], [2.29, 0.6, 34.23], [2.53, 4.11, 33.83], [2.09, 6.15, 33.56], [6.3, 5.93, 32.91], [4.3, 4.39, 32.45], [1.45, 4.18, 31.94], [1.14, 6.17, 31.65], [1.25, 2.34, 31.21], [2.87, 6.52, 30.82], [6.69, 6.11, 30.29], [5.97, 2.41, 50.88], [2.57, 2.2, 50.61], [0.65, 2.39, 49.94], [4.32, 2.34, 49.69], [0.59, 0.54, 49.21], [4.62, 0.39, 48.83], [6.19, 2.5, 48.27], [3.21, 2.31, 47.8], [6.4, 0.6, 47.41], [3.1, 0.4, 47.03], [1.15, 0.75, 46.59], [4.95, 0.01, 46.05], [6.3, 2.2, 45.73], [3.05, 1.42, 45.08], [1.11, 1.87, 44.76], [4.88, 1.65, 44.32], [4.44, 3.66, 44.05], [5.17, 7.21, 43.37], [6.69, 1.91, 43.11], [3.9, 1.71, 42.43], [6.98, 7.47, 42.17], [3.7, 7.24, 41.73], [5.28, 3.95, 41.41], [5.56, 6.89, 40.73], [6.89, 1.59, 40.51], [3.64, 0.78, 39.83], [5.22, 4.98, 39.51], [5.47, 1.01, 39.07], [5.02, 3.02, 38.8], [5.75, 6.57, 38.13], [0.23, 1.27, 37.87], [4.49, 1.07, 37.19], [4.04, 3.08, 36.92], [4.29, 6.6, 36.48], [5.87, 3.31, 36.16], [6.14, 6.25, 35.48], [0.44, 0.95, 35.21], [4.23, 0.15, 34.6], [5.81, 4.33, 34.22], [6.06, 0.33, 33.83], [5.6, 2.38, 33.59], [2.75, 2.2, 32.94], [0.78, 0.65, 32.44], [4.97, 0.4, 31.96], [4.63, 2.38, 31.7], [4.8, 6.04, 31.2], [6.34, 2.77, 30.87], [3.14, 2.25, 30.36]], "relaxed_positions_A": [[6.67, 4.56, 7.41], [3.14, 2.93, 7.41], [4.26, 5.13, 6.72], [0.74, 2.36, 6.72], [7.03, 1.24, 8.96], [3.5, 6.25, 8.96], [4.35, 1.27, 9.05], [0.82, 6.22, 9.05], [7.02, 4.98, 11.23], [3.49, 2.51, 11.23], [4.36, 5.01, 11.17], [0.84, 2.48, 11.17], [7.05, 1.25, 13.35], [3.52, 6.25, 13.35], [4.39, 1.25, 13.35], [0.87, 6.25, 13.35], [7.05, 5.0, 15.52], [3.52, 2.5, 15.52], [4.39, 5.0, 15.52], [0.87, 2.5, 15.52], [7.05, 1.25, 17.68], [3.52, 6.25, 17.68], [4.39, 1.25, 17.68], [0.87, 6.25, 17.68], [7.05, 5.0, 19.85], [3.52, 2.5, 19.85], [4.39, 5.0, 19.85], [0.87, 2.5, 19.85], [7.05, 1.25, 22.01], [3.52, 6.25, 22.01], [4.39, 1.25, 22.01], [0.87, 6.25, 22.01], [7.03, 5.01, 24.18], [3.51, 2.52, 24.14], [4.38, 5.01, 24.19], [0.87, 2.52, 24.14], [7.03, 1.21, 26.25], [3.49, 6.25, 26.36], [4.4, 1.22, 26.27], [0.86, 6.24, 26.34], [6.9, 4.89, 28.38], [3.39, 2.65, 28.17], [4.31, 5.05, 28.53], [0.81, 2.46, 28.38], [2.45, 6.16, 50.89], [6.09, 5.96, 50.61], [4.18, 6.15, 49.94], [0.8, 6.09, 49.69], [4.12, 4.3, 49.21], [1.1, 4.14, 48.83], [2.67, 6.26, 48.28], [6.74, 6.06, 47.81], [2.88, 4.35, 47.42], [6.62, 4.15, 47.03], [4.68, 4.5, 46.6], [1.42, 3.76, 46.05], [2.78, 5.95, 45.74], [6.58, 5.17, 45.08], [4.63, 5.63, 44.76], [1.36, 5.4, 44.32], [0.92, 7.41, 44.06], [1.64, 3.46, 43.38], [3.17, 5.66, 43.12], [0.38, 5.46, 42.44], [3.46, 3.73, 42.17], [0.18, 3.5, 41.74], [1.76, 0.21, 41.41], [2.03, 3.15, 40.73], [3.37, 5.34, 40.52], [0.11, 4.53, 39.84], [1.69, 1.24, 39.51], [1.95, 4.76, 39.08], [1.5, 6.77, 38.81], [2.23, 2.82, 38.13], [3.76, 5.02, 37.87], [0.96, 4.82, 37.19], [0.52, 6.83, 36.93], [0.77, 2.86, 36.49], [2.35, 7.06, 36.16], [2.62, 2.51, 35.51], [3.96, 4.72, 35.22], [0.71, 3.91, 34.6], [2.29, 0.61, 34.24], [2.53, 4.12, 33.84], [2.08, 6.16, 33.57], [6.3, 5.94, 32.92], [4.3, 4.4, 32.47], [1.46, 4.2, 31.94], [1.14, 6.18, 31.66], [1.25, 2.34, 31.22], [2.87, 6.54, 30.85], [6.69, 6.11, 30.3], [5.97, 2.41, 50.89], [2.57, 2.21, 50.61], [0.65, 2.4, 49.94], [4.32, 2.34, 49.69], [0.59, 0.55, 49.21], [4.62, 0.39, 48.83], [6.19, 2.51, 48.28], [3.21, 2.31, 47.81], [6.4, 0.61, 47.42], [3.1, 0.4, 47.03], [1.16, 0.75, 46.6], [4.95, 0.01, 46.05], [6.31, 2.21, 45.74], [3.05, 1.42, 45.08], [1.11, 1.88, 44.76], [4.88, 1.65, 44.32], [4.44, 3.67, 44.06], [5.17, 7.21, 43.38], [6.7, 1.91, 43.12], [3.9, 1.71, 42.44], [6.98, 7.47, 42.17], [3.71, 7.25, 41.74], [5.29, 3.96, 41.41], [5.56, 6.9, 40.73], [6.89, 1.59, 40.52], [3.64, 0.78, 39.84], [5.22, 4.99, 39.51], [5.47, 1.01, 39.08], [5.03, 3.03, 38.81], [5.75, 6.57, 38.13], [0.23, 1.27, 37.87], [4.49, 1.07, 37.19], [4.04, 3.09, 36.93], [4.29, 6.61, 36.49], [5.87, 3.32, 36.16], [6.15, 6.26, 35.5], [0.44, 0.96, 35.22], [4.23, 0.16, 34.6], [5.81, 4.34, 34.23], [6.05, 0.35, 33.83], [5.59, 2.38, 33.61], [2.75, 2.22, 32.95], [0.78, 0.66, 32.45], [4.98, 0.42, 31.96], [4.63, 2.39, 31.71], [4.8, 6.05, 31.21], [6.36, 2.81, 30.91], [3.14, 2.26, 30.37]], "largest_force_eV_per_A": 0.027}, "notes_on_the_results": {"warnings": ["HfZrO₄'s bare levels, and so the dipole, are those of its partly filled plane, and may be far from a real surface's. So may the line-up, where the crystals hardly bond."]}, "run_times": ["structure search with the learned potential PET-MAD and D3 (140 atoms): 358 s on 16 vCPUs (AMD EPYC).", "r²SCAN+rVV10 potentials and edges of a bulk crystal in our DFT code, 2 runs (4 to 12 atoms): 6 s each on 16 vCPUs (AMD EPYC).", "HSE06 band edges of a bulk crystal in our DFT code, 2 runs (4 to 12 atoms): 9 to 26 s each on 16 vCPUs (AMD EPYC, Intel Xeon).", "r²SCAN+rVV10 relaxation of a slab in our DFT code, 5 runs (44 to 140 atoms): 48 to 254 s each on 16 vCPUs (AMD EPYC).", "r²SCAN+rVV10 single point of a slab in our DFT code, 5 runs (44 to 140 atoms): 49 to 336 s each on 16 vCPUs (AMD EPYC)."]}